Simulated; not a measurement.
{"film": "amorphous In–Ga–Zn oxide (In:Ga:Zn = 4:2:3)", "defect": "one added Cl", "series": "Added Cl atoms in amorphous In–Ga–Zn oxide (In:Ga:Zn = 4:2:3), from site to site", "method": "Plane-wave PAW DFT in our DFT code, at the one k-point (¼, ¼, ¼) and at the film's own fixed lattice. r²SCAN found the structures, with the middle of a smooth cutoff at 330 eV in the searches and then at 540 eV. HSE06, DD-PBE0 and HISS are single points at those structures, at 510 eV. DD-PBE0 has 1/ε∞ = 0.267 of exact exchange, by the film's calculated ε∞, and HISS is a double range-separated hybrid. An even number of electrons was relaxed without spin, and then tested for a lower magnetic state in r²SCAN, but not in the hybrids. \"HSE06, relaxed\" is no single point, but has each structure converged again in HSE06. At each charge DFT relaxed starting structures about the site. Where a first round of those gave a form of the wanted sort, with an even number of electrons, a learned potential proposed more. The lowest form of that sort was taken, which needn't be the lowest in the cell. Where hops were searched, it then settled, step by step, into any lower minimum that it reaches with its charge kept, either over less than 0.2 eV or, if that minimum is no hop away, by a way no higher than its lowest hop. The film wasn't annealed about it. Only the ion Cl⁻ was searched, between the film's atoms or in the place of an O that it pushes out. The first starts lay within about 3.5 Å of the chosen O, and were followed wherever they relaxed to. A hop moves the defect by over 1.5 Å, or changes which anions are bonded to each other. It keeps its charge all the way, and in r²SCAN has a barrier back of at least 0.15 eV. Ways on which the charge leaves for a band weren't aimed at, and don't count. A move of under 2.5 Å counts only if the ion both loses a metal and gains one. Changing places with an O was hardly searched. A hop may only cross the void that it's in, and leaving that can take several times as much, so the lowest doesn't show how mobile it is. A hop's barrier is r²SCAN's highest saddle over the start, with no zero-point energy or correction for images. Where it has several, those within 0.1 eV of that one were tested too, and some lower ones, as where its prefactor is large. Its rate adds the waiting time over any of them that lengthens the wait by a quarter or more in some method. An untested one may still be the slowest. A rate is along that one way, and counts no time in any minimum but the start. A hop's end may fall further. A single hop may be undone, so these aren't the activation energies of diffusion. Climbing-image nudged elastic bands (NEBs) ran towards the likeliest neighbouring minima. A saddle was sought at each hump, and any that converged was relaxed down both sides, until saddles, or NEBs with no hump, joined the two ends, or a few rounds had run. The lowest hops found are given, with each sort of end in turn. Rates are from harmonic transition-state theory with quantum modes and no thermal expansion, times Skodje and Truhlar's tunnelling factor for a parabolic barrier. A prefactor is one saddle's rate divided by exp(−barrier/kT), so it includes the zero-point energy, which the barrier leaves out. Every method's rate has r²SCAN's prefactor, in which any other mode within 15 cm⁻¹ of zero counts as 15. The modes are the whole cell's, at the lower cutoff. Structures and charges are r²SCAN's. A way that was still unjoined after a few rounds of NEBs was dropped, unless those put it under every joined hop, in which case more were run. In, Ga and Zn count as bonded to O, F or N within 2.65, 2.35 and 2.5 Å, and to Cl within 0.35 more. Two anions are bonded within 2.1 Å, or 2.3 with Cl. A metal's count of O leaves out an added O₂. Its bond to O is broken or made if it passes that length by 0.15 Å on both sides.", "film's_making": "The film is modelled by 6 cubic, periodic and stoichiometric cells of 168 atoms, with no surface and no hydrogen of their own. A learned potential cooled each from a melt, at 10 K/ps from 1,900 to 700 K, at no pressure. 2 more of this film's cells were dropped for beginning to crystallise. r²SCAN relaxed the cells to zero pressure, though a cube keeps a shear stress of about 1 GPa, and aged them: it put a vacancy (neutral, and +2) or a proton at each O, or a hydride beside each metal atom, relaxed, undid that and relaxed again, and kept any form that was over 0.04 eV lower with no O–O or metal–metal bond. A wider search can still find lower ones. A sputtered or ALD film isn't made so, and its structure may differ.", "known_errors": "At 14 sites of seven such defects in two compositions, r²SCAN's search was repeated with about twice the starts and paths. Two, of F and Cl in an O's place, found lower starts and hadn't ended. Of the others' 14 lowest barriers, eight stayed within 0.05 eV, and six fell, by 3 to 23%, so a lower hop is often missed. Converged again in cells four times as large, in r²SCAN at the lower cutoff, 13 barriers moved by 0.06 eV (root mean square; 4% of their mean), and one of them by about 20%. Another, which moves 26 atoms, didn't converge there. At the same structures, 94 r²SCAN barriers, none of them O₂'s, differed in VASP by 0.05 eV (root mean square; 4% of their mean), and the oxide ion's by 9%. Against the RPA at the same structures, 131 barriers of F, Cl, N₂ and the oxide ion differed by 8% in r²SCAN, 4% in HSE06, 5% in DD-PBE0 and 14% in HISS (root mean squares, over their mean of 1.3 eV). These defects' prefactors weren't tested, and nor was the harmonic approximation.", "lab_check": "We know of no measured barrier or rate that is surely this defect's, so these values are unchecked.", "cell": {"atoms": "In32 Ga16 Zn24 O96", "side_Å": 13.03, "film's_density_g/cm³": 6.04}, "site": "cell 6, site 152, an O that was chosen at random, apart from its cell's others", "charges": [{"charge": "−1", "start": {"it_is": "a chloride ion", "its_anions": [{"atom": "Cl", "its_metals_(and_how_many_O_each_has)": "Zn at 2.39 Å (4 O), In at 2.78 Å (4 O), In at 2.82 Å (5 O)", "Bader_charge_e": -0.68}]}, "search": "21 relaxations at neighbouring places, 25 NEBs and 23 saddles, some of which may be the same", "hops": [{"hop": "Cl moves to another place", "its_move_Å": 3.22, "its_metals": {"kept": "In", "lost": "InZn", "gained": "In2"}, "saddles_on_the_way": 1, "film's_change": {"furthest_move": "Cl by 3.22 Å", "move_over_0.5_Å": "1 Cl and 2 O", "bonds_broken": "1 In–O and 1 Zn–O", "bonds_made": "1 Zn–O"}, "saddle": {"its_unstable_mode_moves_most": "Cl", "its_anions": [{"atom": "Cl", "its_metals_(and_how_many_O_each_has)": "In at 2.48 Å (5 O), In at 2.54 Å (5 O), Zn at 2.64 Å (4 O), In at 2.67 Å (5 O)", "Bader_charge_e": -0.66}], "atoms_within_3.5_Å_of_the_moving_Cl_xyz": "Cl 0.00 0.00 0.00; In 2.04 1.39 -0.28; In -2.42 -0.77 -0.06; Zn -1.52 2.11 0.44; In 1.10 -2.39 -0.47; O 2.61 -0.74 0.20; O -2.22 0.59 1.61; O -1.04 -2.53 -0.76; O 0.18 2.89 -0.12; O -2.55 1.21 -0.98; O 0.82 -2.47 1.62; O 1.63 1.70 -2.29; Zn 2.27 -1.31 2.14", "imaginary_wavenumber_cm⁻¹": 83}, "end": {"it_is": "a chloride ion", "its_anions": [{"atom": "Cl", "its_metals_(and_how_many_O_each_has)": "In at 2.57 Å (5 O), In at 2.59 Å (5 O), In at 2.66 Å (5 O)", "Bader_charge_e": -0.66}]}, "end_over_the_start_eV": {"r²SCAN": 1.09, "HSE06": 1.07, "DD-PBE0": 1.08, "HISS": 1.1, "HSE06, relaxed": 1.08}, "barrier_eV": {"r²SCAN": 1.39, "HSE06": 1.39, "DD-PBE0": 1.4, "HISS": 1.42, "HSE06, relaxed": 1.39}, "barrier's_range_across_methods": {"eV": 0.03, "percent_of_their_mean": 2}, "zero-point_change_eV": 0.01, "rates": {"100 °C": {"prefactor_THz": 5.2, "log10_of_the_rate_per_second": {"r²SCAN": -6.1, "HSE06": -6.1, "DD-PBE0": -6.1, "HISS": -6.4, "HSE06, relaxed": -6.0}, "range_in_decades": 0.4}, "250 °C": {"prefactor_THz": 5.7, "log10_of_the_rate_per_second": {"r²SCAN": -0.7, "HSE06": -0.7, "DD-PBE0": -0.7, "HISS": -0.9, "HSE06, relaxed": -0.6}, "range_in_decades": 0.3}, "400 °C": {"prefactor_THz": 5.9, "log10_of_the_rate_per_second": {"r²SCAN": 2.3, "HSE06": 2.4, "DD-PBE0": 2.3, "HISS": 2.2, "HSE06, relaxed": 2.4}, "range_in_decades": 0.2}}}, {"hop": "Cl moves to another place", "its_move_Å": 2.48, "its_metals": {"kept": "Zn", "lost": "In2", "gained": "InGa"}, "saddles_on_the_way": 1, "film's_change": {"furthest_move": "Cl by 2.48 Å", "move_over_0.5_Å": "1 Cl and 6 O", "bonds_broken": "2 In–O and 1 Ga–O", "bonds_made": "1 In–O, 1 Ga–O and 1 Zn–O"}, "saddle": {"its_unstable_mode_moves_most": "Cl", "its_anions": [{"atom": "Cl", "its_metals_(and_how_many_O_each_has)": "Zn at 2.39 Å (4 O), Ga at 2.40 Å (4 O)", "Bader_charge_e": -0.68}], "atoms_within_3.5_Å_of_the_moving_Cl_xyz": "Cl 0.00 0.00 0.00; Zn 1.49 -0.84 -1.66; Ga -1.77 -0.93 1.34; O 2.61 0.72 -0.94; O -2.44 0.94 1.32; O -0.93 -2.60 1.03; In 1.72 2.44 -0.31; O 0.16 2.88 0.97; O -0.27 0.65 2.96; In 1.59 -0.15 2.61; O 0.05 -2.33 -2.08; Ga -1.13 2.15 2.18; In -1.69 -2.64 -0.98; O -3.08 -1.39 0.08; O -2.73 0.89 -1.95", "imaginary_wavenumber_cm⁻¹": 79}, "end": {"it_is": "a chloride ion", "its_anions": [{"atom": "Cl", "its_metals_(and_how_many_O_each_has)": "Ga at 2.29 Å (4 O), In at 2.58 Å (4 O), Zn at 2.59 Å (4 O)", "Bader_charge_e": -0.65}]}, "end_over_the_start_eV": {"r²SCAN": 1.39, "HSE06": 1.46, "DD-PBE0": 1.47, "HISS": 1.6, "HSE06, relaxed": 1.47}, "barrier_eV": {"r²SCAN": 1.56, "HSE06": 1.57, "DD-PBE0": 1.58, "HISS": 1.65, "HSE06, relaxed": 1.58}, "barrier's_range_across_methods": {"eV": 0.09, "percent_of_their_mean": 6}, "zero-point_change_eV": -0.01, "rates": {"100 °C": {"prefactor_THz": 4.5, "log10_of_the_rate_per_second": {"r²SCAN": -8.4, "HSE06": -8.6, "DD-PBE0": -8.7, "HISS": -9.6, "HSE06, relaxed": -8.7}, "range_in_decades": 1.2}, "250 °C": {"prefactor_THz": 4.3, "log10_of_the_rate_per_second": {"r²SCAN": -2.4, "HSE06": -2.5, "DD-PBE0": -2.6, "HISS": -3.2, "HSE06, relaxed": -2.6}, "range_in_decades": 0.9}, "400 °C": {"prefactor_THz": 4.2, "log10_of_the_rate_per_second": {"r²SCAN": 1.0, "HSE06": 0.8, "DD-PBE0": 0.8, "HISS": 0.3, "HSE06, relaxed": 0.8}, "range_in_decades": 0.7}}, "notes": ["In HISS there is little or no barrier back, so the end wouldn't last."]}], "barriers_of_the_other_hops_that_were_found,_in_r²SCAN_at_the_lower_cutoff_eV": [2.75]}], "note_on_the_runs": "A run of rough relaxations has up to four, with the time of all and the steps of the longest.", "run_times": ["rough r²SCAN relaxations of a search, in our DFT code, 6 runs (169 atoms): 317 to 1,464 s each on 4 vCPUs (AMD EPYC, Intel Xeon).", "rough r²SCAN bands, with their saddles and descents, in our DFT code, 25 runs (169 atoms): 201 to 5,174 s each on 4 vCPUs (AMD EPYC, AMD EPYC 9755, Intel Xeon).", "r²SCAN saddle search and single point, in our DFT code, 2 runs (169 atoms): 268 to 306 s each on 8 vCPUs (AMD EPYC 9755).", "single points in HSE06, DD-PBE0, HISS, with the search for lower states, in our DFT code, 4 runs (169 atoms): 40 to 54 s each on one H100.", "HSE06 saddle search and single point, in our DFT code, 2 runs (169 atoms): 29 to 33 s each on one H100.", "r²SCAN relaxation and single point, in our DFT code, 2 runs (169 atoms): 225 to 251 s each on 8 vCPUs (AMD EPYC 9755).", "HSE06 relaxation and single point, in our DFT code, 2 runs (169 atoms): 22 to 28 s each on one H100.", "the whole cell's rough r²SCAN force constants, by finite differences, in our DFT code, 3 runs (169 atoms): 187 to 191 s each on one H100."]}